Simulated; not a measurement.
{"formula": "K3CmSb2O6", "space_group": "P-3m1", "property": "magnetic ground state among collinear orders", "method": {"name": "r²SCAN", "program": "dft", "known_error": "On compounds of Ce, Yb and the actinides in our tests, it told rightly whether a magnet has a net moment or is an antiferromagnet in 29 of 41, and gave moments to 30 of 43 that have no magnetic order."}, "notes": ["The moments are spins alone, and a site's is that within a sphere whose radius is about 0.4 of its atom's shortest bond.", "The values with spin–orbit coupling rest on a further run, with no atom moved and the spins started along c. All the others leave it out.", "Nearly all the compounds of Cm from which the hull is built are copies of like elements' compounds, so a missing competing phase is likelier than usual.", "The gap in r²SCAN is typically 20 to 30% too narrow, by our tests.", "With spin–orbit coupling a gap in r²SCAN is usually too narrow, so it needn't be nearer the real one than the gap without.", "The nearest spins form triangles, whose three spins can't all be opposed. So a non-collinear order, which this search leaves out, may be lower."], "caution": "Some of these results are doubtful; see the notes after them.", "values": {"magnetic_order": "antiferromagnetic", "kind_of_order_is_decided_in_this_method": true, "net_moment_μB_per_formula_unit": 0.0, "site_moments_μB": {"Cm": [6.37, -6.37]}, "with_spin_orbit": {"sizes_of_spin_moments_μB": {"Cm": 6.19}}, "without_it_on_the_same_k_points": {"sizes_of_spin_moments_μB": {"Cm": 6.37}}, "list_of_orders": [{"order": "the ground state's order (spins opposed in 2/3 of the Cm–Cm pairs at 6.14 Å and none at 7.14 Å)", "energy_meV_per_magnetic_atom": -1.4}, {"order": "spins opposed in 2/3 of the Cm–Cm pairs at 6.14 Å and all at 7.14 Å", "energy_meV_per_magnetic_atom": -1.3}, {"order": "spins opposed in none of the Cm–Cm pairs at 6.14 Å and all at 7.14 Å", "energy_meV_per_magnetic_atom": -0.1}, {"order": "parallel spins", "energy_meV_per_magnetic_atom": 0}]}, "structure": {"cell": {"a": 6.138, "c": 7.139}, "sites": [["K", "1a", 0, 0, 0], ["K", "2d", "1/3", "2/3", 0.3576], ["Cm", "1b", 0, 0, 0.5], ["Sb", "2d", "1/3", "2/3", 0.8299], ["O", "6i", 0.1751, 0.8249, 0.6961]], "relaxed_in": "r²SCAN", "starting_structure": "a guess, made by putting other elements into another crystal's structure, with its cell estimated from like compounds, by learned potentials and a fit to DFT's volumes"}, "ground_state": {"method": "r²SCAN", "program": "dft", "energy_above_hull_meV_per_atom": 0}, "notes_on_the_results": {"notes": ["By their coarse meshes of k-points, the list's energies can be several meV off.", "Spins are opposed in 2/3 of the Cm–Cm pairs at 6.14 Å and in none at 7.14 Å. The spins form alternating (100) layers, 5.3 Å apart. With its spins parallel, the net moment is 7.00 μB per formula unit, which counts the spin outside the spheres too.", "This is the lowest state found from four collinear starts. The list's distances and energies, per Cm, are from rougher runs with fewer k-points, on the structure relaxed from parallel spins. With the full k-points, and relaxed only where that promised a gain, this state lies 1.4 meV per Cm below parallel spins. Relaxing this order promised next to no gain, so its structure is the one to which the parallel start relaxed."]}}